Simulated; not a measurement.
{"material": "amorphous Si₆₇Al₂₅La₈ oxynitride with 11% N", "family": "silicate, aluminate and oxynitride glasses", "design": {"Al": 25, "Mg": 0, "Sr": 0, "La": 8, "Y": 0, "Sc": 0, "Ta": 0, "Ti": 0, "nitrogen": 11}, "nominal_atomic_percent": {"Si": 24.46, "Al": 9.13, "La": 2.92, "O": 56.51, "N": 6.98}, "method": "One small cell of this glass, which a learned potential quenched from the melt. r²SCAN in the DFT code relaxed the atoms without spin, in a cell whose volume the potential had set, and HSE06 was run on the result. A gap lies between a cell's highest filled and lowest empty levels at Γ, so tail and defect states count. The formation energy is from the elements' crystals and O₂ and N₂ molecules, with no correction. The quench is many orders of magnitude faster than any real melt's, and the glass has no hydrogen or pores, so a deposited film may be denser or lighter. This composition may crystallise, unmix or lose nitrogen when it is really melted.", "check_against_measurements": "None of these values has been checked against measurements.", "atoms_in_the_cell": {"Al": 7, "La": 2, "N": 5, "O": 44, "Si": 19}, "shows_crystalline_order": false, "formation_energy_ev_per_atom": -2.8, "r2scan_gap_ev": 3.464, "hse06_gap_ev": 4.566, "relaxation": {"converged": true, "steps": 8, "energy_change_ev": -0.1, "largest_force_left_ev_per_angstrom": 0.021}, "structure_from_the_learned_potential": {"cubic_cell_side_angstrom": 10.164, "positions_angstrom": {"Al": [[0.032, 7.482, 9.835], [1.823, 2.945, 5.642], [5.9, 1.574, 3.238], [0.01, 9.187, 3.835], [1.791, 7.376, 1.836], [2.358, 4.522, 0.649], [2.958, 2.375, 2.939]], "La": [[6.671, 1.148, 7.417], [3.841, 8.959, 4.017]], "N": [[3.128, 7.001, 7.304], [6.569, 3.346, 3.38], [7.17, 3.224, 6.378], [4.032, 8.046, 9.34], [0.484, 1.625, 10.031]], "O": [[2.053, 4.595, 6.115], [3.584, 8.19, 1.794], [1.409, 2.353, 3.889], [3.142, 1.832, 6.09], [0.506, 2.162, 6.473], [8.894, 5.248, 6.583], [10.029, 0.491, 2.871], [9.696, 6.981, 8.311], [1.521, 8.396, 3.267], [9.823, 3.021, 2.052], [2.495, 5.655, 2.123], [9.201, 0.519, 7.874], [7.553, 8.24, 1.264], [6.398, 5.859, 6.119], [5.898, 8.147, 7.324], [9.93, 7.009, 1.384], [3.437, 3.83, 3.734], [3.132, 6.417, 4.586], [5.791, 8.133, 4.787], [5.1, 5.638, 2.84], [1.591, 0.002, 7.426], [6.54, 1.288, 4.894], [2.665, 2.715, 1.14], [1.749, 7.089, 10.111], [7.704, 5.857, 2.491], [0.076, 9.18, 9.891], [6.298, 4.339, 0.872], [0.737, 4.352, 0.114], [8.487, 3.275, 9.942], [0.734, 6.873, 5.938], [6.86, 0.489, 2.323], [5.505, 9.726, 0.404], [2.862, 0.109, 0.528], [8.958, 2.483, 4.422], [4.128, 9.889, 7.251], [3.353, 5.211, 9.576], [10.11, 9.841, 5.455], [8.24, 7.739, 6.211], [8.907, 8.037, 3.552], [6.151, 2.48, 9.067], [2.998, 1.77, 8.761], [7.981, 0.339, 10.054], [7.021, 4.913, 8.521], [4.171, 1.132, 3.125]], "Si": [[8.491, 7.268, 2.226], [9.548, 0.375, 9.52], [3.017, 6.692, 9.075], [2.207, 1.497, 0.003], [9.935, 3.121, 0.43], [4.32, 8.273, 7.7], [2.232, 6.177, 6.03], [6.469, 4.765, 2.441], [0.23, 0.608, 6.702], [3.608, 5.368, 3.375], [7.025, 9.771, 1.02], [2.942, 0.902, 7.376], [10.014, 2.018, 3.307], [6.937, 3.742, 9.667], [6.632, 7.467, 5.99], [9.459, 6.759, 6.749], [7.359, 4.782, 6.92], [4.015, 9.091, 0.496], [7.38, 2.765, 4.787]]}}, "structure_relaxed_by_dft": {"cubic_cell_side_angstrom": 10.164, "positions_angstrom": {"Al": [[0.036, 7.484, 9.833], [1.803, 2.916, 5.673], [5.911, 1.604, 3.233], [10.157, 9.203, 3.815], [1.786, 7.381, 1.852], [2.345, 4.535, 0.644], [2.948, 2.375, 2.934]], "La": [[6.648, 1.189, 7.423], [3.895, 8.988, 4.001]], "N": [[3.124, 6.971, 7.325], [6.583, 3.374, 3.385], [7.201, 3.217, 6.387], [4.021, 8.055, 9.339], [0.466, 1.626, 10.021]], "O": [[2.068, 4.564, 6.138], [3.585, 8.192, 1.791], [1.412, 2.334, 3.902], [3.128, 1.785, 6.086], [0.507, 2.15, 6.526], [8.917, 5.243, 6.582], [10.031, 0.494, 2.829], [9.746, 6.996, 8.293], [1.517, 8.408, 3.267], [9.838, 3.034, 2.048], [2.486, 5.654, 2.137], [9.185, 0.481, 7.877], [7.565, 8.268, 1.252], [6.43, 5.841, 6.083], [5.89, 8.092, 7.336], [9.911, 7.013, 1.379], [3.462, 3.823, 3.708], [3.145, 6.397, 4.605], [5.802, 8.14, 4.797], [5.098, 5.663, 2.845], [1.567, 10.119, 7.424], [6.546, 1.296, 4.878], [2.65, 2.713, 1.126], [1.758, 7.103, 10.136], [7.694, 5.886, 2.499], [0.07, 9.183, 9.917], [6.281, 4.369, 0.867], [0.739, 4.358, 0.086], [8.472, 3.3, 9.96], [0.755, 6.854, 5.927], [6.882, 0.513, 2.327], [5.493, 9.744, 0.434], [2.846, 0.104, 0.541], [8.957, 2.46, 4.413], [4.106, 9.847, 7.218], [3.361, 5.215, 9.581], [10.108, 9.87, 5.43], [8.243, 7.728, 6.226], [8.893, 8.052, 3.541], [6.14, 2.51, 9.079], [2.982, 1.725, 8.747], [7.979, 0.364, 10.066], [7.037, 4.939, 8.514], [4.176, 1.143, 3.126]], "Si": [[8.48, 7.288, 2.22], [9.532, 0.364, 9.519], [3.012, 6.699, 9.089], [2.188, 1.482, 10.156], [9.928, 3.131, 0.429], [4.322, 8.251, 7.696], [2.24, 6.145, 6.035], [6.47, 4.788, 2.44], [0.214, 0.591, 6.713], [3.61, 5.368, 3.38], [7.026, 9.793, 1.027], [2.913, 0.848, 7.368], [10.011, 2.014, 3.289], [6.932, 3.78, 9.661], [6.641, 7.448, 5.996], [9.478, 6.749, 6.741], [7.383, 4.778, 6.919], [4.015, 9.096, 0.496], [7.389, 2.756, 4.789]]}}, "run_times": ["a learned potential's quench at 7 K/ps in LAMMPS, 4 melts to a run, 4 runs (400 atoms): 2,613 to 4,106 s each on 4 vCPUs (AMD EPYC).", "a learned potential's quench of 6 small cells in LAMMPS (82 atoms): 188 s on 4 vCPUs (AMD EPYC).", "r²SCAN relaxation, 6 runs (77 to 82 atoms): 41 to 92 s each on 16 vCPUs (Intel Xeon).", "r²SCAN single point, 6 runs (77 to 82 atoms): 8 to 21 s each on 16 vCPUs (Intel Xeon).", "HSE06 single point, 6 runs (77 to 82 atoms): 20 to 44 s each on 16 vCPUs (Intel Xeon)."]}